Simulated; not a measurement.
{"property": "nucleation of a metal on a surface: a small cluster, flat against heaped", "metal": "Ti", "atoms": 6, "substrate": "α-cristobalite SiO₂(101) with 4.9 single silanols per nm²", "series": ["Ti clusters on α-cristobalite SiO₂(101) with 4.9 single silanols per nm², by the number of atoms", "Clusters of 6 atoms on α-cristobalite SiO₂(101) with 4.9 single silanols per nm², by the metal", "Clusters of 6 Ti atoms, by the substrate"], "slab": "The slab was cut from the bulk crystal, with two sheets of tetrahedra. Its lowest layers are held at the bulk's places, and their cut bonds are capped with H. Its top was annealed with the learned potential PET-MAD-S 1.6, and r²SCAN+rVV10 then chose among several forms. Its cell has 112 atoms.", "method": "Plane-wave PAW DFT, with a dipole correction, a 2×2 k-mesh and 0.03 eV of Gaussian smearing, from which the energies are extrapolated to none. r²SCAN+rVV10 (cutoff 570 eV) chose the structures. PBEsol (510 eV) and rev-vdW-DF2 (510 eV) relaxed those again wherever they give a value, with no wider search. All are on r²SCAN+rVV10's lattice. HSE06+D3(BJ) (510 eV) gives single points on r²SCAN+rVV10's structures. In the DFT code each final energy had a search for lower electronic states with collinear spins, which doesn't try every magnetic order. There is no spin–orbit, zero-point or thermal term, and no vibrations were calculated. The free atom is in each method's lowest state, which needn't be the real atom's.", "search": "The learned potentials PET-MAD-S v1.6.0 and PET-OMat-S v1.0.0 (with D3) and a third one relaxed 594 random, grown and altered starts, some of them as deep as the lone adatom, and any that split or came within 4.3 Å of its periodic image was dropped. r²SCAN+rVV10 at 450 eV on a 1×1 k-mesh shifted off Γ began to relax 43 of their low structures, and went on with 14, of which 4 had the full settings. A potential also chose some of the relaxations' steps, but every structure here ends on DFT's own forces (at most 0.06 eV/Å, or 0.08 in the other relaxed methods).", "definitions": "A cluster is heaped if an atom sits on top of others, or stands over 1.2 Å above one and clearly further from the slab, so an upright one counts. Any other is called flat, and can be tilted, puckered or even three-dimensional. Either may be a saddle. One under which a bond of the slab has parted counts apart, as reacted. Reactions, alloying and defects weren't searched for. But for their difference, the energies are of the lower of flat and heaped, and a positive binding is a gain.", "known_errors": "This method missed our own marks against measurements. In r²SCAN+rVV10, dimers' binding on metals had a median error of 47% (0.09 eV; always guessing the measured median gives 34%), too strong in 6 of 14, with the right sign in 10 of 11 changes over 0.1 eV. Lone atoms' binding, nearly all on metals, had a median error of 26% (0.53 eV; always guessing the measured median gives 15%), too strong in 21 of 26, with the right sign in 48 of 62 changes over 0.1 eV. Whether the flat cluster of six is the lower gave the observed wetting in 50 of 59 pairs, and wrongly said 'wets' in 9 and 'does not wet' in 0, while guessing that metals alone are wetted gets 50. No nitride, silica or passivated face was among these. A search of twice the effort from another seed, on 25 random pairs of this sort, ended over 0.1 eV lower for 8 of 129 structures and as much higher for 1 (by at most 1.2 eV, or 11% of that one's binding against free atoms). It found 6 forms that the first hadn't, and missed 3. With a denser mesh (and a metal one layer thicker) or a wider sheet, the binding per atom of 12 clusters of four against free atoms moved by at most 0.09 eV (2%). Heaped less flat moved by at most 0.11 eV (10% of its mean size), but for one case whose new search missed the lowest heap, by 2.0 eV.", "doubts": ["Some of these results are doubtful; see the notes after them."], "energies_eV": {"binding per atom, against lone adatoms": {"r²SCAN+rVV10": 1.96, "PBEsol": 2.46, "rev-vdW-DF2": 2.2, "HSE06+D3(BJ)": 1.61}, "binding of the last atom, against a lone adatom": {"r²SCAN+rVV10": 2.43, "PBEsol": 2.68, "rev-vdW-DF2": 2.59}, "energy per atom over the bulk metal": {"r²SCAN+rVV10": 1.97, "PBEsol": 2.02, "rev-vdW-DF2": 1.95}, "binding per atom, against free atoms": {"r²SCAN+rVV10": 2.91, "PBEsol": 3.8, "rev-vdW-DF2": 3.43, "HSE06+D3(BJ)": 2.62}, "binding against two clusters, of 4 and 2 atoms": {"r²SCAN+rVV10": 2.57, "PBEsol": 2.42, "rev-vdW-DF2": 2.39, "HSE06+D3(BJ)": 2.54}, "binding against two clusters, of 3 and 3 atoms": {"r²SCAN+rVV10": 3.73, "PBEsol": 3.86, "rev-vdW-DF2": 3.51}}, "agreement_on_the_sign": {"binding per atom, against lone adatoms": "all 4 methods agree"}, "forms_not_found": {"flat": "Of the flat structures that r²SCAN+rVV10 followed, 2 became heaped and 9 reacted with the surface."}, "reacted_over_the_lowest_intact_in_r²SCAN+rVV10_eV": -7.14, "structures_in_r²SCAN+rVV10": {"surface_cell_ang": [[12.86, 0.0], [-2.05, 12.69]], "heaped": {"shape": "three-dimensional", "raised_atoms": 2, "distances_between_neighbours_ang": [2.4, 2.57, 2.58, 2.59, 2.61, 2.65, 2.66, 2.72, 2.76, 2.8, 2.81, 2.87], "each_atom's_nearest_in_the_slab_ang": ["O 2.09", "O 2.28, O 2.60", "H 4.13", "O 2.05", "H 4.04", "O 2.34, O 2.36"], "heights_over_the_clean_slab's_highest_atom_but_H_ang": [1.42, 0.7, 2.79, 0.65, 2.76, 0.57], "largest_move_of_a_slab_atom_but_H_ang": 1.16, "atoms'_Hirshfeld_moments_muB": [0.2, 1.1, 1.3, -0.2, -1.9, -2.2], "moment_of_the_cell_muB": -2.0, "highest_filled_and_lowest_empty_level_on_the_mesh_from_the_vacuum_eV": [-3.18, -2.71], "binding_within_the_cluster_lifted_off_and_frozen_eV": 12.95, "binding_of_that_frozen_cluster_to_the_slab_eV": 4.5, "distance_to_its_periodic_image_ang": 9.6, "atoms_from_its_middle_ang": ["Ti -0.89 -1.09 -0.06", "Ti 1.52 -1.80 -0.79", "Ti 1.35 -0.64 1.31", "Ti 0.72 0.80 -0.83", "Ti -0.67 1.32 1.28", "Ti -2.02 1.41 -0.91"], "nearest_slab_atoms_ang": ["O 0.64 0.71 -2.88", "O -2.00 -1.69 -1.72", "O 2.74 -3.65 -1.29", "O -4.19 2.11 -1.42", "O -1.96 0.55 -3.11", "Si -0.71 -0.51 -2.49", "O 1.91 -2.47 -3.27", "H -1.90 -2.62 -1.98", "H -4.89 1.48 -1.17", "H -0.31 -4.03 -1.31", "H 3.31 -4.15 -0.68", "Si 3.18 -3.38 -2.86", "O -2.96 3.75 -2.84", "H -3.77 -1.34 -1.45", "Si 1.66 1.42 -3.89", "Si -4.27 2.81 -2.92"]}, "reacted": {"shape": "three-dimensional", "distances_between_neighbours_ang": [2.45, 2.47, 2.47, 2.55, 2.61, 2.62, 2.7, 2.7, 2.71, 2.73, 2.74, 3.06], "each_atom's_nearest_in_the_slab_ang": ["H 1.86, O 2.01, O 2.03", "H 1.92, O 2.11, O 2.28", "H 1.98, O 2.18, O 2.31, O 2.35", "H 2.04, O 2.19, O 2.43", "H 1.95, H 1.96, H 1.97", "H 1.95, O 2.06"], "heights_over_the_clean_slab's_highest_atom_but_H_ang": [0.7, 0.17, 0.04, 0.57, 2.22, 1.18], "slab_bonds_parted": {"H–O": 3}, "largest_move_of_a_slab_atom_but_H_ang": 0.8, "bader_charge_e": 5.06, "atoms'_Hirshfeld_moments_muB": [1.1, -0.9, -0.2, -0.5, -1.2, 1.7], "moment_of_the_cell_muB": 0.0, "highest_filled_and_lowest_empty_level_on_the_mesh_from_the_vacuum_eV": [-3.33, -2.33], "distance_to_its_periodic_image_ang": 8.3, "atoms_from_its_middle_ang": ["Ti 2.50 0.52 -0.12", "Ti 0.84 -1.55 -0.64", "Ti 0.01 1.01 -0.77", "Ti -1.55 -1.17 -0.24", "Ti 0.36 -0.10 1.40", "Ti -2.16 1.29 0.37"], "nearest_slab_atoms_ang": ["H 2.23 0.37 1.71", "H -0.11 -1.97 0.98", "H -0.37 1.67 1.05", "O 2.78 -1.08 -1.30", "O 1.95 2.25 -1.03", "O -1.59 2.41 -1.26", "O -2.10 -1.57 -2.32", "O 0.83 -1.74 -2.91", "O -0.55 0.77 -3.05", "O -2.94 -3.12 -0.67", "Si 2.45 -1.44 -2.84", "Si -1.68 1.94 -2.80", "Si -0.66 -0.90 -2.93", "Si -3.16 -2.78 -2.27", "H -3.49 -3.75 -0.20", "O 5.65 -0.25 -0.67", "O 4.64 1.14 -2.56"]}}, "states_in_HSE06+D3(BJ)": {"heaped": {"moment_of_the_cell_muB": -2.0, "highest_filled_and_lowest_empty_level_on_the_mesh_from_the_vacuum_eV": [-3.31, -2.31]}, "clean slab": {"band_edges_from_the_vacuum_on_a_2x2_mesh_through_Gamma_eV": [-9.17, -1.4]}}, "lone_adatom": {"binding_against_the_free_atom_eV": {"r²SCAN+rVV10": 0.95, "PBEsol": 1.34, "rev-vdW-DF2": 1.23, "HSE06+D3(BJ)": 1.0}, "in_r²SCAN+rVV10": {"each_atom's_nearest_in_the_slab_ang": ["O 2.12, O 2.16"], "heights_over_the_clean_slab's_highest_atom_but_H_ang": [0.7], "largest_move_of_a_slab_atom_but_H_ang": 0.46, "bader_charge_e": 0.42, "atoms'_Hirshfeld_moments_muB": [1.9], "moment_of_the_cell_muB": 2.0, "highest_filled_and_lowest_empty_level_on_the_mesh_from_the_vacuum_eV": [-3.08, -2.03]}}, "free_atom's_unpaired_electrons": {"r²SCAN+rVV10": 4.0, "PBEsol": 4.0, "rev-vdW-DF2": 3.5, "HSE06+D3(BJ)": 2.0}, "bulk_metal_cohesive_energy_eV": {"r²SCAN+rVV10": 4.88, "PBEsol": 5.82, "rev-vdW-DF2": 5.38}, "clean_slab_in_r²SCAN+rVV10": {"band_edges_from_the_vacuum_on_a_2x2_mesh_through_Gamma_eV": [-8.31, -1.59]}, "other_runs": "Those of the lone adatom, the clean slab and the other references are in this pair's record of two atoms, and each smaller cluster's in its own.", "notes_on_the_results": {"doubts": ["Under the flat cluster of 5, a slab atom over 4.5 Å away moved by 1.8 Å, so its energy may include a change of the surface itself.", "Under the heaped cluster of 5, a slab atom over 4.5 Å away moved by 1.7 Å, so its energy may include a change of the surface itself.", "Under the heaped cluster, a slab atom over 4.5 Å away moved by 0.5 Å, so its energy may include a change of the surface itself.", "With 2, 3, 4, 5 and 6 Ti a reacted structure lies lower in r²SCAN+rVV10, so the intact ones that the energies use are only metastable.", "The program questioned the state or energy of the flat cluster of 5 in rev-vdW-DF2 (reoriented_spins)."]}, "run_times": ["relaxations with a learned potential, and not DFT, 4 runs (118 atoms): 1 to 51 s each on one shared H100.", "search for a cluster's structures on the learned potential PET-MAD-S v1.6.0 (118 atoms): 1,583 s on 8 vCPUs (AMD EPYC).", "search for a cluster's structures on the learned potential PET-OMat-S v1.0.0 (118 atoms): 1,096 s on 8 vCPUs (AMD EPYC).", "r²SCAN+rVV10 points of a first look at a cluster (first steps chosen on PET-OMat-S v1.0.0, corrected to them), in the DFT code, 10 runs (118 atoms): 208 to 1,035 s each on 8 vCPUs (AMD EPYC, Intel Xeon).", "r²SCAN+rVV10 points of a first look at a cluster, in the DFT code, 7 runs (118 atoms): 163 to 647 s each on 8 vCPUs (AMD EPYC).", "r²SCAN+rVV10 points of a first look at a cluster (first steps chosen on PET-MAD-S v1.6.0, corrected to them), in the DFT code, 9 runs (118 atoms): 169 to 749 s each on 8 vCPUs (AMD EPYC, Intel Xeon).", "r²SCAN+rVV10 points that relax a cluster (first steps chosen on PET-OMat-S v1.0.0, corrected to them), in the DFT code, 4 runs (118 atoms): 1,271 to 4,006 s each on 8 vCPUs (AMD EPYC, Intel Xeon).", "r²SCAN+rVV10 points that relax a cluster, in the DFT code, 3 runs (118 atoms): 473 to 1,613 s each on 8 vCPUs (AMD EPYC, Intel Xeon).", "r²SCAN+rVV10 points that relax a cluster, with the search for lower states, in the DFT code, 3 runs (118 atoms): 1,043 to 7,066 s each on 16 vCPUs (Intel Xeon).", "search for a cluster's structures at the lone adatom's depth, on the learned potential PET-MAD-S v1.6.0, 3 runs (118 atoms): 416 to 672 s each on 16 vCPUs (AMD EPYC).", "search for a cluster's structures at the lone adatom's depth, on the learned potential PET-OMat-S v1.0.0, 3 runs (118 atoms): 373 to 635 s each on 16 vCPUs (AMD EPYC).", "r²SCAN+rVV10 points that relax a cluster (first steps chosen on PET-MAD-S v1.6.0, corrected to them), in the DFT code, 3 runs (118 atoms): 343 to 1,479 s each on 8 vCPUs (AMD EPYC).", "r²SCAN+rVV10 points that relax a cluster, with the search for lower states (first steps chosen on PET-MAD-S v1.6.0, corrected to them), in the DFT code (118 atoms): 1,996 s on 16 vCPUs (AMD EPYC).", "r²SCAN+rVV10 points of a first look at a cluster (first steps chosen on PET-MAD-S v1.6.0, corrected to them), in the DFT code, 8 runs (118 atoms): 22 to 32 s each on one H100.", "r²SCAN+rVV10 points of a first look at a cluster (first steps chosen on PET-OMat-S v1.0.0, corrected to them), in the DFT code, 9 runs (118 atoms): 21 to 32 s each on one H100.", "r²SCAN+rVV10 points that relax a cluster (first steps chosen on PET-OMat-S v1.0.0, corrected to them), in the DFT code (118 atoms): 141 s on one H100.", "r²SCAN+rVV10 points that relax a cluster (first steps chosen on PET-MAD-S v1.6.0, corrected to them), in the DFT code, 3 runs (118 atoms): 34 to 96 s each on one H100.", "PBEsol points that relax a cluster, with the search for lower states, in the DFT code (118 atoms): 659 s on 16 vCPUs (Intel Xeon).", "rev-vdW-DF2 points that relax a cluster, with the search for lower states, in the DFT code (118 atoms): 792 s on 16 vCPUs (AMD EPYC).", "HSE06+D3(BJ) single point of a cluster on its slab, with the search for lower states, in the DFT code (118 atoms): 9,113 s on 32 vCPUs (AMD EPYC 9755).", "r²SCAN+rVV10 single points of a cluster lifted off its slab, with the search for lower states, in the DFT code (6 atoms): 2,091 s on 8 vCPUs (AMD EPYC 9755)."]}